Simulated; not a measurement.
{"property": "ideal shear strength", "host": "Be", "host_structure": "hcp", "load": "shear on (0 0 0 1) along [1 -1 0 0]", "series": ["Ideal strengths of hcp Be", "The ideal strength of hcp crystals in shear on (0 0 0 1) along [1 -1 0 0]"], "definition": "The crystal's (0 0 0 1) planes, whose normal is z, are sheared evenly towards [1 -1 0 0], which is x, with its atoms and the other five stresses relaxed. The ideal strength is the first peak of the true stress against the engineering strain, along a path that keeps the cell's periodicity and the symmetry that the load leaves. It is an upper bound for a crystal with no defects, and real ones usually fail far below it.", "method": "r²SCAN, PBEsol and RPBE each relaxed the crystal and followed its own path, in VASP 6.6.1 (a patched build), in a cell of 2 atoms with 59,049 k-points and Methfessel–Paxton smearing of 0.4 eV. All values are from plane waves to 600 eV and the PAW dataset Be. Stresses were corrected for the basis's Pulay stress. An optimiser of ours relaxed whatever the load's symmetry leaves free, until what was left should change the stress by about 1% or 0.02 GPa, though a point, even the peak, can be some 6% high where the crystal is about to give way. The highest point was then nudged, within that symmetry, and relaxed again more tightly. A fall of under 2% or 0.12 GPa isn't counted as a peak. The peak is the highest calculated point, so its strain can be off by half a step, and its stress can be about 2% low. The runs had no spin. r²SCAN's path was tested near its highest stress, and further back if it was unstable there. The test took the phonons by finite displacements (Phonopy), at the 16 wavevectors of a supercell of 32 atoms with 729 k-points, and long waves in every direction from the elastic constants under that stress. It misses instabilities at other wavevectors, and any that has healed by that strain. Wavevectors are in the conventional cell's reciprocal vectors. There is no spin–orbit coupling, zero-point motion or temperature.", "known_errors": "On the cases calculated so far, the main method missed its check against published measurements, most of them taken from abstracts or at second hand: a crystal's lowest limit in shear differed from the stress at an indenter's first pop-in by 38% (1.9 GPa) at the median of 22 crystals, and was the higher in 12, and the order was right in 83% of the pairs whose measurements differ by over 30%. In a sample of cases, a finer k-mesh with less smearing moved most peaks by under 1%, but several metals' by up to 7%. Where a curve pauses, the mesh can also decide whether that pause counts as the first peak, and so change the value severalfold. Single points in a second code, our DFT code, on the same structures gave most peak stresses within 2%, and all over 1 GPa within 6%. A metal's first slope is less certain than its peak. ", "peak_stress_GPa": {"r2SCAN": 17.4, "PBEsol": 16.9, "RPBE": 16.4}, "agreement": "The methods span 1 GPa, or 6% of their mean size.", "strain_at_the_peak_percent": {"r2SCAN": 14.0, "PBEsol": 14.0, "RPBE": 14.0}, "how_the_path_ends": {"r2SCAN, PBEsol and RPBE": "The stress passes through a smooth peak."}, "earlier_instability": "In r²SCAN no tested phonon or long wave is clearly unstable at a strain of 12.2%, where the stress is 98% of its highest.", "peak_stress_over_modulus_under_this_load_r2SCAN": 0.099, "unstrained_crystal": {"space_group": "P6_3/mmc (194)", "conventional_cell_to_which_the_indices_refer": {"r2SCAN": {"a_ang": 2.263, "c_ang": 3.57, "gamma": 120.0}, "PBEsol": {"a_ang": 2.258, "c_ang": 3.56, "gamma": 120.0}, "RPBE": {"a_ang": 2.283, "c_ang": 3.594, "gamma": 120.0}}, "modulus_under_this_load_from_the_elastic_constants_r2SCAN_GPa": 175, "the_same_from_a_parabola_through_the_path's_first_three_points_r2SCAN_GPa": 176, "structure_r2SCAN": {"cell_ang": [[1.96, 1.132, 0.0], [-1.96, 1.132, 0.0], [0.0, 0.0, 3.57]], "atoms_ang": ["Be -0.653 1.132 0.892", "Be 0.653 1.132 2.677"]}}, "path_r2SCAN": {"columns": ["strain_percent", "stress_GPa", "energy_meV_per_atom", "volume_change_percent", "strain_along_z_percent", "the_Be–Be_bond_that_stretches_most_ang"], "rows": ["0.0 | 0.0 | 0.0 | 0.0 | 0.0 | 2.212", "1.4 | 2.45 | 0.8 | 0.0 | 0.0 | 2.228", "3.5 | 6.03 | 5.3 | 0.1 | 0.1 | 2.254", "7.0 | 11.5 | 20.6 | 0.2 | 0.4 | 2.304", "10.5 | 15.9 | 44.7 | 0.3 | 0.9 | 2.367", "12.2 | 17.0 | 59.2 | 0.4 | 1.2 | 2.412", "14.0 | 17.4 | 74.5 | 0.5 | 1.4 | 2.462", "14.9 | 17.0 | 82.1 | 0.5 | 1.6 | 2.491", "15.8 | 16.1 | 89.5 | 0.5 | 1.7 | 2.527", "17.5 | 11.9 | 102.3 | 0.5 | 1.9 | 2.616"]}, "tests_of_stability_r2SCAN": {"columns": ["strain_percent", "lowest_phonon", "stiffness_of_the_softest_long_wave_GPa"], "rows": ["12.2 | 8.55 THz at q = (0.125, 0.125, 0.5) | 45.3"]}, "path_PBEsol_strain_percent_and_stress_GPa": "0.0 0.0; 1.4 2.34; 3.5 5.78; 7.0 11.1; 10.5 15.3; 12.2 16.5; 14.0 16.9; 14.9 16.7; 15.8 15.8; 17.5 12.0", "path_RPBE_strain_percent_and_stress_GPa": "0.0 0.0; 1.4 2.25; 3.5 5.56; 7.0 10.7; 10.5 14.7; 12.2 15.9; 14.0 16.4; 14.9 16.1; 15.8 15.4; 17.5 12.2", "at_the_highest_stress_r2SCAN": {"space_group": "C2/m (12)", "stresses_xx_yy_zz_yz_xz_xy_GPa_tension_positive": [-0.01, -0.01, -0.01, 0.0, 17.4, 0.0], "bonds_in_the_cell_with_their_lengths_unstrained_and_here_ang": ["1 Be–Be: 2.21 to 2.46", "2 Be–Be: 2.21 to 2.26", "2 Be–Be: 2.26 to 2.28", "4 Be–Be: 2.26 to 2.24", "2 Be–Be: 2.21 to 2.17", "1 Be–Be: 2.21 to 2.13"], "structure": {"cell_ang": [[1.927, 1.139, 0.0], [-1.927, 1.139, 0.0], [0.5, 0.0, 3.621]], "atoms_ang": ["Be -0.574 1.139 0.896", "Be 1.074 1.139 2.725"]}}, "run_times": ["r²SCAN relaxation of the crystal, in VASP (2 atoms): 192 s on 16 vCPUs (AMD EPYC).", "r²SCAN relaxations along the path, in VASP, 4 runs (2 atoms): 774 to 1,363 s each on 16 vCPUs (AMD EPYC, Intel Xeon).", "r²SCAN phonons and stiffness of the unstrained crystal, in VASP (36 atoms): 1,827 s on 32 vCPUs (AMD EPYC).", "r²SCAN phonons and stiffness of the strained crystal, in VASP (32 atoms): 3,934 s on 32 vCPUs (AMD EPYC).", "PBEsol relaxation of the crystal, in VASP (2 atoms): 51 s on 16 vCPUs (Intel Xeon).", "PBEsol relaxations along the path, in VASP, 2 runs (2 atoms): 558 to 1,357 s each on 16 vCPUs (Intel Xeon).", "RPBE relaxation of the crystal, in VASP (2 atoms): 50 s on 16 vCPUs (AMD EPYC).", "RPBE relaxations along the path, in VASP, 2 runs (2 atoms): 730 to 1,222 s each on 16 vCPUs (AMD EPYC)."]}